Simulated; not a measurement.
{"formula": "BaRhP", "space_group": "Cmce", "property": "orbital make-up of the electronic states", "method": {"name": "r²SCAN, with Löwdin's projections of the states", "program": "our DFT code", "known_error": "In our tests on 61 crystals, our DFT code and VASP agreed within 0.05 eV on a centre and 1 point on a share nine times in ten, but another choice of orbitals often changes a share by 10 to 60% of itself, and typically moves a centre by 0.1 eV, or by 0.3 for an early metal's d and 0.7 for a metal's p."}, "notes": ["Our DFT code projects the states on free atoms' orbitals, made orthogonal by Löwdin's method, and our own script averages over energy, so counts and shares are approximate.", "A shell's centre is the mean energy of the middle 80% of its filled states, over all its element's atoms, and its marks are the means around their 10% and 90% points. Its count includes its share of the bonds, so a formally empty shell has one too.", "Energies are from the Fermi level, and states are counted down to −12 eV, or −17 for Ba 5p and P 3p. A shell may have gaps between its marks, so its centre is a mean and needn't be a level. Weight in a distant band can pull a mark far out, and the centre too.", "Densities of states are of both spins, and are converged to about 5%, except beside narrow peaks and in dips. Those at the Fermi level are averaged over about 0.1 eV, so beside a steep edge they take in its tail.", "The rest of the states lies in shells that aren't named, such as most elements' outer s, or in no orbital, as between the atoms. Most metals' empty p shells aren't projected on, so their neighbours' counts and shares take in part of that weight.", "The empty d shell of Ba is projected on for the shares, and not for the counts.", "The d shell of Ba is wide enough to take in part of the neighbours' states, so its weight at the Fermi level can be too high.", "These states are calculated without spin–orbit coupling, which would split Ba 5p."], "values": {"filled_shells": {"Ba 5p": {"electrons_per_atom": 6.0, "centre_eV": -13.87, "lower_mark_eV": -14.3, "upper_mark_eV": -13.2}, "Rh 4d": {"electrons_per_atom": 8.5, "centre_eV": -2.94, "lower_mark_eV": -5.3, "upper_mark_eV": -1.4}, "P 3p": {"electrons_per_atom": 4.0, "centre_eV": -3.64, "lower_mark_eV": -5.6, "upper_mark_eV": -0.9}}, "states_at_the_fermi_level_per_eV_per_atom": 0.79, "mean_states_per_eV_per_atom_in_ranges_from_the_fermi_level": {"−1.5 to 0 eV": 0.47, "−0.3 to 0 eV": 0.6, "0 to 0.3 eV": 0.91, "0 to 1.5 eV": 0.42}, "shares_at_the_fermi_level_percent": {"Rh 4d": 41, "Ba 5d": 27, "P 3p": 26, "the rest": 7}, "states_at_the_fermi_level_per_eV_per_atom_of_its_element": {"Ba 5d": 0.64, "Rh 4d": 0.97, "P 3p": 0.61}}, "structure": {"cell": {"a": 9.906, "b": 7.727, "c": 7.714}, "sites": [["Ba", "8d", 0.1864, 0, 0], ["Rh", "8f", 0, 0.1243, 0.3757], ["P", "8f", 0, 0.1701, 0.6707]], "relaxed_in": "r²SCAN", "starting_structure": "a guess, made by putting other elements into another crystal's structure, and relaxing or resizing it with learned potentials"}, "ground_state": {"method": "r²SCAN", "program": "our DFT code", "energy_above_hull_meV_per_atom": 0, "magnetic_order": "none"}, "notes_on_the_results": {"notes": ["Within 1.5 eV of the Fermi level the density of states, per eV and atom and averaged over about 0.1 eV, is highest (0.89) at +0.20 eV. It stays above half of that from −0.47 to +0.38 eV. Within 1.5 eV of the Fermi level it is lowest (0.020) at +0.60 eV."]}, "run_times": {"this_property": ["Our DFT code, r²SCAN single point with density of states, 2 runs (12 atoms, 180 k-points, 1,089-point k-mesh for the density of states): 31 to 43 s each on 16 vCPUs (AMD EPYC).", "Of these, the runs added for the analysis of the shells (methods run: r²SCAN) used 11 vCPU-minutes.", "Of these, the runs added for the analysis of the Fermi level (methods run: r²SCAN) used 8.3 vCPU-minutes.", "A calculation may also rest on runs that weren't added for it."]}}